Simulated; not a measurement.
{"material": "Pm-3m TiRu(100) on Pnma YScO₃(100)", "family": "metals on semiconductors and insulators", "design": {"substrate": "YScO3", "film": "TiRu", "fit": 1}, "method": "One abrupt interface between two stoichiometric slabs in vacuum, at 0 K, with the film strained to the substrate. Indices are on the axes of each space group's standard setting. Each crystal was relaxed beforehand in r²SCAN+rVV10 in VASP. The learned potential PET-MAD ranked its faces and endings, and with D3 chose the arrangement, and but for magnetic metals and some other magnets set the film's thinning and inner displacements and each slab's far face, which DFT holds as they are. r²SCAN+rVV10 in our DFT code (PAW, 480 eV, dipole correction) relaxed up to 6 Å on each side of the interface, and the same atoms of each slab alone, for up to three pairs of endings. The values are those of the pair with the highest work of separation less the cost of its two cuts, which is the potential's less what the bare slabs gain in DFT. Band edges are those of the unstrained bulk crystals in HSE06, plus any spin–orbit shift from r²SCAN in VASP, lined up by the atoms' potentials in each slab's middle, and followed to the interface along any field there.", "check_against_measurements": {"summary": "The barriers were compared with published measurements on 249 pairs, whatever face was measured and with a pair's two barriers related by its measured gap, and were 0.45 eV off for electrons and 0.53 for holes (root mean square), with the largest misses on wide gaps. Their differences between two substrates under one metal beat predicting none, though for electrons only narrowly without the gaps of over 5 eV, but those between two metals on one substrate didn't: they were 0.44 eV off against 0.38, though 70% of those measured at 0.2 eV or more had the right sign. The works were compared with those of 62 pairs, mostly from liquid drops on ceramics or glass and then raised by 28% (the median by which the solid metals' calculated surface energies exceed their liquids' measured surface tensions), and were 0.76 J/m² too high on average, most of all on nitrides, SiC and diamond, and their differences were worse than predicting none (1.04 against 0.54 J/m²). The dipole is unchecked. Where two metals' barriers were calculated to differ by 0.65 eV or more, the measured difference was typically a third of that, so a ranking of metals is the calculation's, and may not hold in real contacts. The 25 electron barriers that were calculated at 0.6 eV or less, with 1.5 eV or more for holes, were 0.5 eV too low on average. About a fifth of the library was added after this comparison: most of its magnets, ordered alloys and semimetals, every crystal of over 24 atoms, and those with Pr, Nd or a noble gas. Eleven electron barriers with those metals, seven of them Cr's, were then 0.77 eV off, or 0.43 without Cr on BN, which was 2.2 eV too low. Three more were stopped unfinished.", "properties": {"electron barrier": {"bar": "missed, with an error in a change of substrate of 0.63 eV, against a bar of 0.40 and 1.31 for predicting no change", "least_change_taken_as_resolved": "0.65 eV"}, "hole barrier": {"bar": "missed, with an error in a change of substrate of 0.80 eV, against a bar of 0.40 and 1.71 for predicting no change", "least_change_taken_as_resolved": "0.8 eV"}}, "failed": {"a barrier's change between two metals on one substrate": "an error of 0.44 eV, against a bar of 0.40 and 0.38 for predicting no change", "work of separation": "an error in a change of 1.04 J/m², against a bar of 0.45 and 0.54 for predicting no change"}}, "known_limit": "Against measurements of liquid metals on crystals with a gap, this method's works of separation did worse than predicting no change. They are those of ideal, clean faces, and can be many times the measured ones, above all on diamond, SiC and nitrides.", "warnings": ["Nothing tests how far the two crystals would react in time, or whether this interface could be grown. Other faces, endings or oxygen contents can give very different values."], "substrate": {"formula": "YScO3", "space_group": "Pnma", "lattice_lengths_A": [5.715, 7.888, 5.417], "face": "(100)", "cells_in_the_ending": 1, "outer_planes_before_relaxing": "O₂, YO at 0.8 Å, Sc₂ at 1.1 Å, YO at 1.4 Å", "on_the_relaxed_bare_face": "each element's outermost atom lies at a depth of 0.0 Å for O, 0.7 Å for Y and 0.9 Å for Sc", "hse06_gap_eV": 6.3, "r2scan_rvv10_gap_without_spin_orbit_coupling_eV": 5.03, "spin_orbit_coupling_included": true, "bare_ionisation_energy_eV": 7.09, "bare_electron_affinity_eV": 0.79}, "film": {"formula": "TiRu", "space_group": "Pm-3m", "lattice_lengths_A": [3.064, 3.064, 3.064], "face": "(100)", "cells_in_the_ending": 1, "outer_planes_before_relaxing": "Ti, Ru at 1.5 Å", "on_the_relaxed_bare_face": "each element's outermost atom lies at a depth of 0.0 Å for Ti and 1.4 Å for Ru", "note": "The lattice lengths are the unstrained crystal's, and the bare levels the strained film's.", "bare_work_function_eV": 4.04}, "fit": "9 cells of TiRu(100) on 2 of YScO₃(100), with [01-3] along [01-1], in 85.5 Å² and 212 atoms; the film is strained by +4.4% and −3.1% in the plane and +0.0% along its normal", "values": {"electron_barrier_eV": 1.69, "hole_barrier_eV": 4.62, "work_of_separation_J_per_m2": 2.57, "shortest_distance_across_A": 1.9, "interface_dipole_eV": 1.56}, "standard_errors": {}, "definitions": {"electron_barrier_eV": "The substrate's conduction edge less the Fermi level.", "hole_barrier_eV": "The Fermi level less the substrate's valence edge.", "work_of_separation_J_per_m2": "The energy to part the interface into two relaxed slabs, with the film still strained.", "shortest_distance_across_A": "The shortest distance between an atom of the substrate and one of the film.", "interface_dipole_eV": "How far joining raises the film's levels against the substrate's, from where a common vacuum level puts them."}, "search": ["the learned potential PET-MAD, with D3's dispersion, relaxed 32 placings of 2 pairs of endings, and has a work of separation of 2.97 J/m² for this one", "YScO₃ ends, before relaxing and in one cell of its face, in O₂, YO at 0.8 Å, Sc₂ at 1.1 Å, YO at 1.4 Å", "TiRu ends, before relaxing and in one cell of its face, in Ti, Ru at 1.5 Å"], "other_endings": ["in the same DFT with TiRu ending in Ru, Ti at 1.5 Å, which ranks 0.44 J/m² behind: electron barrier 2.65 eV, hole barrier 3.65 eV, dipole +0.47 eV and work of separation 2.13 J/m², with a bare work function of 3.91 eV for TiRu and Ru–O nearest across (its joined cell's furthest atom, of O, moved 0.68 Å)"], "bonding": "shortest distance across 1.90 Å (Ti–O, the film's atom first); contacts within 1.17 times their covalent radii and 0.7 Å of both atoms' shortest: Ti–O 11.7 per nm² at 1.90–2.42 Å, Ti–Sc 2.3 per nm² at 3.08–3.28 Å, Ti–Y 1.2 per nm² at 3.23 Å", "structure": {"cell_A": [[5.417, 7.888, 0.0], [-5.417, 7.888, 0.0], [0.0, 0.0, 44.8]], "symbols": "O O Y O Sc Sc O Y O O O O Y O Sc Sc O Y O O O O Y O Sc Sc O Y O O O O Y O Sc Sc O Y O O O O Y O Sc Sc O Y O O O O Y O Sc Sc O Y O O O O Y O Sc Sc O Y O O O O Y O Sc Sc O Y O O O O Y O Sc Sc O Y O O O O Y O Sc Sc O Y O O O O Y O Sc Sc O Y O O O O Y O Sc Sc O Y O O O O Y O Sc Sc O Y O O O O Y O Sc Sc O Y O O Ru Ti Ru Ti Ru Ti Ru Ti Ru Ti Ru Ti Ru Ti Ru Ti Ru Ti Ru Ti Ru Ti Ru Ti Ru Ti Ru Ti Ru Ti Ru Ti Ru Ti Ru Ti Ru Ti Ru Ti Ru Ti Ru Ti Ru Ti Ru Ti Ru Ti Ru Ti Ru Ti Ru Ti Ru Ti Ru Ti Ru Ti Ru Ti Ru Ti Ru Ti Ru Ti Ru Ti", "substrate_atoms": 140, "positions_from_the_learned_potential_A": [[-1.98, 11.7, 6.92], [-1.98, 8.03, 6.92], [2.8, 5.92, 7.59], [0.57, 1.97, 7.37], [5.25, 8.0, 7.78], [-0.17, 3.83, 7.77], [-0.51, 13.81, 7.93], [-2.76, 9.86, 7.93], [1.57, 4.49, 8.87], [1.57, 7.35, 8.87], [-1.02, 11.32, 9.52], [-1.02, 8.39, 9.52], [0.15, 5.92, 10.19], [-3.43, 9.86, 10.2], [-2.74, 7.91, 10.56], [2.67, 3.92, 10.56], [3.39, 5.92, 10.81], [-0.11, 9.86, 10.95], [1.04, 4.48, 11.7], [1.05, 7.35, 11.71], [-1.68, 11.3, 12.32], [-1.68, 8.42, 12.32], [2.61, 5.92, 13.05], [0.7, 1.97, 13.09], [0.0, 0.0, 13.42], [-0.0, 3.94, 13.42], [-0.7, 13.8, 13.74], [-2.61, 9.86, 13.78], [1.68, 4.48, 14.52], [1.68, 7.36, 14.52], [-1.03, 11.3, 15.17], [-1.03, 8.42, 15.17], [0.1, 5.92, 15.91], [-3.41, 9.86, 15.95], [-2.71, 7.89, 16.28], [-2.71, 11.83, 16.28], [3.41, 5.92, 16.6], [-0.1, 9.86, 16.64], [1.03, 4.48, 17.38], [1.03, 7.36, 17.38], [-1.68, 11.3, 18.03], [-1.68, 8.42, 18.03], [2.61, 5.92, 18.77], [0.7, 1.97, 18.81], [0.0, 0.0, 19.13], [-0.0, 3.94, 19.13], [-0.7, 13.8, 19.46], [-2.61, 9.86, 19.5], [1.68, 4.48, 20.23], [1.68, 7.36, 20.23], [-1.04, 11.3, 20.88], [-1.06, 8.43, 20.87], [0.12, 5.88, 21.6], [-3.43, 9.87, 21.78], [-2.72, 7.89, 21.95], [-2.69, 11.84, 21.97], [3.44, 5.91, 22.33], [-0.11, 9.86, 22.27], [1.08, 4.48, 23.15], [1.05, 7.27, 23.12], [-1.58, 11.23, 23.68], [-1.63, 8.37, 23.7], [2.61, 5.93, 24.41], [0.28, 1.97, 25.07], [5.32, 7.77, 24.96], [0.04, 4.08, 24.96], [-0.71, 13.69, 25.41], [-2.85, 9.78, 24.96], [2.01, 4.16, 25.64], [1.72, 7.41, 25.87], [-1.98, 3.81, 6.92], [3.43, 8.03, 6.92], [-2.62, 5.92, 7.59], [0.57, 9.86, 7.37], [-0.17, 8.0, 7.78], [-0.17, 11.72, 7.77], [-0.51, 5.92, 7.93], [2.65, 9.86, 7.93], [1.57, 12.38, 8.87], [-3.84, 7.35, 8.87], [-1.02, 3.44, 9.52], [4.4, 8.39, 9.52], [0.15, 13.81, 10.19], [1.99, 9.86, 10.2], [2.67, 7.91, 10.56], [2.67, 11.81, 10.56], [-2.03, 5.92, 10.81], [-0.11, 1.97, 10.95], [1.04, 12.37, 11.7], [-4.37, 7.35, 11.71], [-1.68, 3.41, 12.32], [3.73, 8.42, 12.32], [-2.81, 5.92, 13.05], [0.7, 9.86, 13.09], [-0.0, 7.89, 13.42], [-0.0, 11.83, 13.42], [-0.7, 5.92, 13.74], [2.81, 9.86, 13.78], [1.68, 12.36, 14.52], [-3.73, 7.36, 14.52], [-1.03, 3.41, 15.17], [4.39, 8.42, 15.17], [0.1, 13.8, 15.91], [2.01, 9.86, 15.95], [2.71, 7.89, 16.28], [2.71, 11.83, 16.28], [-2.01, 5.92, 16.6], [-0.1, 1.97, 16.64], [1.03, 12.36, 17.38], [-4.39, 7.36, 17.38], [-1.68, 3.41, 18.03], [3.73, 8.42, 18.03], [-2.81, 5.92, 18.77], [0.7, 9.86, 18.81], [-0.0, 7.89, 19.13], [-0.0, 11.83, 19.13], [-0.7, 5.92, 19.46], [2.81, 9.86, 19.5], [1.68, 12.36, 20.23], [-3.73, 7.36, 20.23], [-1.01, 3.41, 20.91], [4.4, 8.41, 20.92], [0.12, 13.84, 21.6], [2.05, 9.87, 21.69], [2.7, 7.87, 21.96], [-2.7, 3.97, 21.93], [-2.0, 5.93, 22.31], [-0.15, 1.95, 22.37], [1.08, 12.44, 23.15], [-4.42, 7.43, 23.13], [-1.54, 3.53, 23.66], [3.77, 8.36, 23.72], [-2.82, 5.89, 24.39], [0.78, 9.85, 24.35], [0.03, 8.02, 24.83], [0.0, 11.74, 24.83], [-0.8, 5.89, 25.58], [2.88, 10.0, 24.99], [1.97, 12.03, 25.83], [-3.57, 7.54, 25.66], [0.83, 8.77, 37.88], [-1.28, 9.21, 36.66], [0.83, 8.77, 35.01], [-1.28, 9.21, 33.56], [0.83, 8.77, 32.0], [-1.28, 9.22, 30.53], [0.84, 8.77, 28.98], [-1.12, 9.32, 27.61], [3.24, 10.53, 37.88], [1.13, 10.96, 36.66], [3.24, 10.53, 35.01], [1.13, 10.97, 33.56], [3.24, 10.52, 31.96], [1.14, 10.97, 30.53], [3.23, 10.51, 28.89], [1.23, 11.15, 27.53], [0.23, 4.39, 37.88], [-1.88, 4.83, 36.66], [0.23, 4.39, 35.01], [-1.88, 4.83, 33.56], [0.22, 4.38, 31.96], [-1.87, 4.82, 30.46], [0.2, 4.38, 28.85], [-1.88, 4.77, 27.27], [2.63, 6.14, 37.88], [0.53, 6.58, 36.66], [2.63, 6.14, 35.01], [0.53, 6.58, 33.56], [2.63, 6.14, 31.98], [0.52, 6.57, 30.48], [2.63, 6.12, 28.93], [0.33, 6.58, 27.33], [5.04, 7.9, 37.88], [2.93, 8.33, 36.66], [5.04, 7.9, 35.01], [2.93, 8.34, 33.56], [5.04, 7.9, 31.96], [2.93, 8.33, 30.49], [5.05, 7.87, 28.86], [2.73, 8.13, 27.41], [-3.39, 9.65, 37.88], [-0.08, 2.2, 36.66], [-3.39, 9.65, 35.01], [-0.08, 2.2, 33.56], [-3.39, 9.65, 31.97], [-0.08, 2.19, 30.44], [-3.38, 9.66, 28.86], [-0.24, 2.11, 27.29], [-0.98, 11.4, 37.88], [2.33, 3.95, 36.66], [-0.98, 11.4, 35.01], [2.33, 3.95, 33.56], [-0.98, 11.41, 31.99], [2.32, 3.95, 30.52], [-0.97, 11.45, 28.96], [2.29, 3.98, 27.51], [1.43, 13.15, 37.88], [-0.68, 13.59, 36.66], [1.43, 13.16, 35.01], [-0.68, 13.6, 33.56], [1.43, 13.16, 31.99], [-0.68, 13.6, 30.52], [1.43, 13.19, 28.96], [-0.67, 13.62, 27.45], [-1.58, 7.02, 37.88], [-3.69, 7.46, 36.66], [-1.58, 7.02, 35.01], [-3.69, 7.46, 33.56], [-1.58, 7.02, 31.99], [-3.68, 7.47, 30.52], [-1.56, 7.03, 28.95], [-3.57, 7.49, 27.54]], "relaxed_positions_A": [[-1.98, 11.7, 6.92], [-1.98, 8.03, 6.92], [2.8, 5.92, 7.59], [0.57, 1.97, 7.37], [5.25, 8.0, 7.78], [-0.17, 3.83, 7.77], [-0.51, 13.81, 7.93], [-2.76, 9.86, 7.93], [1.57, 4.49, 8.87], [1.57, 7.35, 8.87], [-1.02, 11.32, 9.52], [-1.02, 8.39, 9.52], [0.15, 5.92, 10.19], [-3.43, 9.86, 10.2], [-2.74, 7.91, 10.56], [2.67, 3.92, 10.56], [3.39, 5.92, 10.81], [-0.11, 9.86, 10.95], [1.04, 4.48, 11.7], [1.05, 7.35, 11.71], [-1.68, 11.3, 12.32], [-1.68, 8.42, 12.32], [2.61, 5.92, 13.05], [0.7, 1.97, 13.09], [0.0, 0.0, 13.42], [0.0, 3.94, 13.42], [-0.7, 13.8, 13.74], [-2.61, 9.86, 13.78], [1.68, 4.48, 14.52], [1.68, 7.36, 14.52], [-1.03, 11.3, 15.17], [-1.03, 8.42, 15.17], [0.1, 5.92, 15.91], [-3.41, 9.86, 15.95], [-2.71, 7.89, 16.28], [-2.71, 11.83, 16.28], [3.41, 5.92, 16.6], [-0.1, 9.86, 16.64], [1.03, 4.48, 17.38], [1.03, 7.36, 17.38], [-1.68, 11.3, 18.03], [-1.68, 8.42, 18.03], [2.61, 5.92, 18.77], [0.7, 1.97, 18.81], [0.0, 0.0, 19.13], [0.0, 3.94, 19.13], [-0.7, 13.8, 19.46], [-2.61, 9.86, 19.5], [1.68, 4.48, 20.23], [1.68, 7.36, 20.23], [-1.05, 11.28, 20.84], [-1.07, 8.43, 20.83], [0.12, 5.88, 21.63], [-3.42, 9.87, 21.75], [-2.71, 7.89, 21.98], [-2.68, 11.83, 21.98], [3.45, 5.91, 22.33], [-0.13, 9.83, 22.29], [1.08, 4.46, 23.12], [1.04, 7.3, 23.1], [-1.56, 11.24, 23.65], [-1.6, 8.38, 23.67], [2.63, 5.93, 24.45], [0.33, 1.98, 24.97], [5.32, 7.8, 25.01], [0.07, 4.06, 24.97], [-0.72, 13.7, 25.43], [-2.81, 9.78, 24.96], [2.03, 4.14, 25.64], [1.77, 7.45, 25.86], [-1.98, 3.81, 6.92], [3.43, 8.03, 6.92], [-2.62, 5.92, 7.59], [0.57, 9.86, 7.37], [-0.17, 8.0, 7.78], [-0.17, 11.72, 7.77], [-0.51, 5.92, 7.93], [2.65, 9.86, 7.93], [1.57, 12.38, 8.87], [-3.84, 7.35, 8.87], [-1.02, 3.44, 9.52], [4.4, 8.39, 9.52], [0.15, 13.81, 10.19], [1.99, 9.86, 10.2], [2.67, 7.91, 10.56], [2.67, 11.81, 10.56], [-2.03, 5.92, 10.81], [-0.11, 1.97, 10.95], [1.04, 12.37, 11.7], [-4.37, 7.35, 11.71], [-1.68, 3.41, 12.32], [3.73, 8.42, 12.32], [-2.81, 5.92, 13.05], [0.7, 9.86, 13.09], [0.0, 7.89, 13.42], [0.0, 11.83, 13.42], [-0.7, 5.92, 13.74], [2.81, 9.86, 13.78], [1.68, 12.36, 14.52], [-3.73, 7.36, 14.52], [-1.03, 3.41, 15.17], [4.39, 8.42, 15.17], [0.1, 13.8, 15.91], [2.01, 9.86, 15.95], [2.71, 7.89, 16.28], [2.71, 11.83, 16.28], [-2.01, 5.92, 16.6], [-0.1, 1.97, 16.64], [1.03, 12.36, 17.38], [-4.39, 7.36, 17.38], [-1.68, 3.41, 18.03], [3.73, 8.42, 18.03], [-2.81, 5.92, 18.77], [0.7, 9.86, 18.81], [0.0, 7.89, 19.13], [0.0, 11.83, 19.13], [-0.7, 5.92, 19.46], [2.81, 9.86, 19.5], [1.68, 12.36, 20.23], [-3.73, 7.36, 20.23], [-1.02, 3.39, 20.88], [4.39, 8.42, 20.89], [0.12, 13.88, 21.63], [2.03, 9.87, 21.67], [2.7, 7.89, 21.99], [-2.69, 3.95, 21.96], [-2.0, 5.93, 22.29], [-0.14, 1.93, 22.42], [1.08, 12.48, 23.13], [-4.44, 7.5, 23.08], [-1.54, 3.53, 23.65], [3.77, 8.37, 23.7], [-2.75, 5.88, 24.43], [0.8, 9.87, 24.34], [0.05, 8.05, 24.88], [0.06, 11.76, 24.81], [-0.73, 5.9, 25.55], [2.91, 10.0, 25.05], [1.94, 12.02, 25.82], [-3.55, 7.55, 25.64], [0.84, 8.76, 37.88], [-1.27, 9.2, 36.66], [0.84, 8.76, 35.01], [-1.27, 9.2, 33.55], [0.85, 8.76, 32.0], [-1.25, 9.22, 30.56], [0.86, 8.78, 28.97], [-1.15, 9.28, 27.68], [3.25, 10.52, 37.88], [1.14, 10.95, 36.66], [3.25, 10.52, 35.01], [1.14, 10.96, 33.55], [3.26, 10.51, 31.97], [1.16, 10.97, 30.55], [3.25, 10.49, 28.88], [1.23, 11.2, 27.57], [0.24, 4.38, 37.88], [-1.87, 4.82, 36.66], [0.24, 4.38, 35.01], [-1.87, 4.82, 33.55], [0.23, 4.37, 31.97], [-1.85, 4.82, 30.47], [0.23, 4.36, 28.87], [-1.83, 4.74, 27.3], [2.65, 6.13, 37.88], [0.54, 6.57, 36.66], [2.65, 6.14, 35.01], [0.54, 6.57, 33.55], [2.64, 6.14, 31.99], [0.54, 6.57, 30.49], [2.66, 6.1, 28.95], [0.33, 6.54, 27.36], [5.05, 7.89, 37.88], [2.95, 8.32, 36.66], [5.05, 7.89, 35.01], [2.95, 8.33, 33.55], [5.05, 7.9, 31.97], [2.95, 8.32, 30.5], [5.07, 7.87, 28.88], [2.78, 8.09, 27.44], [-3.37, 9.64, 37.88], [-0.06, 2.19, 36.66], [-3.37, 9.64, 35.01], [-0.06, 2.19, 33.55], [-3.38, 9.65, 31.98], [-0.07, 2.18, 30.45], [-3.37, 9.67, 28.89], [-0.28, 2.08, 27.31], [-0.97, 11.39, 37.88], [2.34, 3.94, 36.66], [-0.97, 11.39, 35.01], [2.34, 3.94, 33.55], [-0.97, 11.41, 31.99], [2.33, 3.95, 30.53], [-0.95, 11.46, 28.95], [2.3, 3.98, 27.53], [1.44, 13.15, 37.88], [-0.67, 13.58, 36.66], [1.44, 13.15, 35.01], [-0.67, 13.59, 33.55], [1.45, 13.16, 31.99], [-0.66, 13.6, 30.53], [1.45, 13.21, 28.98], [-0.65, 13.62, 27.47], [-1.57, 7.01, 37.88], [-3.67, 7.45, 36.66], [-1.57, 7.01, 35.01], [-3.68, 7.45, 33.55], [-1.56, 7.02, 31.99], [-3.66, 7.47, 30.53], [-1.55, 7.02, 28.95], [-3.56, 7.47, 27.53]], "largest_force_eV_per_A": 0.042}, "run_times": ["structure search with the learned potential PET-MAD and D3 (212 atoms): 284 s on 16 vCPUs (Intel Xeon).", "r²SCAN+rVV10 potentials and edges of a bulk crystal in our DFT code (20 atoms): 13 s on 16 vCPUs (AMD EPYC).", "HSE06 band edges of a bulk crystal in our DFT code (20 atoms): 14 s on 60 vCPUs (AMD EPYC).", "r²SCAN+rVV10 relaxation of a slab in our DFT code, 5 runs (72 to 212 atoms): 45 to 1,640 s each on 16 vCPUs (Intel Xeon).", "r²SCAN+rVV10 single point of a slab in our DFT code, 2 runs (212 atoms): 310 to 425 s each on 60 vCPUs (Intel Xeon).", "r²SCAN+rVV10 single point of a slab in our DFT code, 3 runs (72 to 140 atoms): 45 to 103 s each on 16 vCPUs (Intel Xeon)."]}